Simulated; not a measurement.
{"property": "segregation of a dopant, solute or vacancy to a planar fault", "host": "GaSb", "host_structure": "zinc-blende", "fault": "intrinsic stacking fault on (1 1 1)", "guest": "Ti on a site of Ga, at a charge of +1", "series": ["Guests on sites of Ga at the intrinsic stacking fault on (1 1 1) in zinc-blende GaSb"], "definition": "A segregation energy is that of the cell with the guest at a site, less that with it at the reference, 13.7 Å from the fault's middle. A negative one means that the fault binds the guest. The cell has a uniform background of opposite charge, and no free carriers. The record is for this charge alone, which needn't be the stable one. The fault is polar: in r²SCAN an electron's potential energy steps by −0.018 eV across it, as the height rises towards the cation face. So a positive guest lies 0.018 eV higher anywhere above the fault, until free carriers screen the step. Its energies are shifted to count from the crystal on the other side, with the repeated cell's own field taken out. Every method takes r²SCAN's step, so they agree more than they otherwise would.", "method": "r²SCAN, with plane waves and PAW, in a fixed periodic cell of 192 sites, in which the faults lie 28 Å apart and the guest 15.0 Å from its images. The learned potential PET-MAD, which knows no charge, relaxed 20 starts, with the guest or its neighbours pushed off each site. r²SCAN relaxed every atom, from each ideal site, shaken and without symmetry. The plane waves faded out smoothly about a cutoff of 360 eV, with Gaussian smearing of 0.01 eV, and energies are taken to zero width. The k-mesh was 2×2×1, shifted off Γ. The DFT code's search for lower electronic states ran on each final structure, and included magnetic ones. HSE06 and PBEsol repeated the main sites as single points on r²SCAN's structures, at 330 and 330 eV. The structures were scaled by 0.997 for PBEsol, which brings the pure host to that functional's own volume. There is no spin–orbit coupling, and no vibration or temperature. Neighbours are listed out to 3.24 Å, or to 1.22 times the nearest one's distance if that is more.", "known_errors": "No segregation energy has been checked against a measurement. Wider or longer cells moved ten guests' energies by 0.003 eV (3%) on average, and at most by 0.019. A search with about three times the starts, and harder shakes, changed one of 32 cases drawn at random by over 0.01 eV: an interstitial H, by 0.08. None of those guests had a lone pair.", "segregation_energy_on_the_site_nearest_the_fault's_middle_eV": {"r2SCAN": -0.114, "HSE06": -0.094, "PBEsol": -0.131}, "agreement": "The methods agree on the sign. They span 0.037, or 33% of their mean size.", "sites": [{"height_ang": 0.45, "segregation_energy_eV": {"r2SCAN": -0.114, "HSE06": -0.094, "PBEsol": -0.131}, "r2SCAN": {"without_the_guest": {"stacking": "hexagonal", "neighbours_ang": "3 Sb at 2.658, 1 Sb at 2.669", "bader_charge_e": 0.38}, "neighbours_ang": "1 Sb at 2.691, 3 Sb at 2.697", "move_off_the_site_ang": 0.02, "bader_charge_e": 1.35, "gap_on_a_mesh_that_misses_the_band_edges_eV": 0.52}}, {"height_ang": -3.12, "segregation_energy_eV": {"r2SCAN": -0.089, "HSE06": -0.074, "PBEsol": -0.102}, "r2SCAN": {"without_the_guest": {"stacking": "hexagonal", "neighbours_ang": "3 Sb at 2.656, 1 Sb at 2.670", "bader_charge_e": 0.38}, "neighbours_ang": "1 Sb at 2.679, 3 Sb at 2.695", "move_off_the_site_ang": 0.02, "bader_charge_e": 1.35, "gap_on_a_mesh_that_misses_the_band_edges_eV": 0.51}}, {"height_ang": 4.0, "segregation_energy_eV": {"r2SCAN": -0.027}, "r2SCAN": {"without_the_guest": {"stacking": "cubic", "neighbours_ang": "4 Sb at 2.656", "bader_charge_e": 0.38}, "neighbours_ang": "3 Sb at 2.695, 1 Sb at 2.700", "move_off_the_site_ang": 0.05, "bader_charge_e": 1.35, "gap_on_a_mesh_that_misses_the_band_edges_eV": 0.43}}, {"height_ang": 11.08, "segregation_energy_eV": {"r2SCAN": 0.019}, "r2SCAN": {"without_the_guest": {"stacking": "cubic", "neighbours_ang": "4 Sb at 2.655", "bader_charge_e": 0.38}, "neighbours_ang": "4 Sb at 2.693", "move_off_the_site_ang": 0.0, "bader_charge_e": 1.35, "gap_on_a_mesh_that_misses_the_band_edges_eV": 0.38}}, {"height_ang": -13.74, "role": "the reference", "stands_at_eV": 0.0, "r2SCAN": {"without_the_guest": {"stacking": "cubic", "neighbours_ang": "4 Sb at 2.655", "bader_charge_e": 0.38}, "neighbours_ang": "4 Sb at 2.692", "move_off_the_site_ang": 0.0, "bader_charge_e": 1.35, "gap_on_a_mesh_that_misses_the_band_edges_eV": 0.38}}], "clean_fault_r2SCAN": {"energy_mJ_per_m2": 48.8, "expansion_along_the_normal_ang": 0.031, "volume_for_each_site_ang3": 28.86}, "perfect_crystal_r2SCAN": {"space_group": "F-43m (216)", "unstrained_cell_to_which_the_indices_refer": {"a_ang": 6.132, "b_ang": 6.132, "c_ang": 6.132, "alpha": 90.0, "beta": 90.0, "gamma": 90.0}, "bulk_modulus_at_fixed_shape_and_sites_GPa": 54, "unstrained_gap_eV": 0.42}, "structures_r2SCAN": {"about": "The atoms are those nearest the guest, in Å from it, with z along the fault's normal.", "cell_ang": [[13.009, -7.511, 0.0], [0.0, 15.021, 0.0], [0.0, 0.0, 28.356]], "at_a_height_of_0.45_ang": ["Ti 0.000 0.000 0.000", "Sb 0.003 0.002 2.691", "Sb -2.206 -1.274 -0.885", "Sb 0.002 2.548 -0.884", "Sb 2.207 -1.272 -0.884", "Ga -4.370 0.016 0.037", "Ga -2.171 -3.794 0.038", "Ga -2.180 -1.259 -3.574", "Ga 0.002 2.520 -3.573", "Ga -2.197 3.780 0.037", "Ga 2.184 -1.259 -3.573", "Ga 2.175 -3.793 0.037", "Ga 2.202 3.780 0.036", "Ga 4.374 0.016 0.037", "Ga -2.189 -1.264 3.597", "Ga 0.003 2.534 3.596", "Ga 2.197 -1.265 3.596", "Sb 0.001 0.001 -4.432"], "at_the_reference": ["Ti 0.000 0.000 0.000", "Sb 0.002 0.003 2.691", "Sb 2.200 1.270 -0.895", "Sb 0.001 -2.539 -0.898", "Sb -2.198 1.271 -0.899", "Ga -4.367 -0.013 0.014", "Ga -2.197 -3.775 0.013", "Ga 2.200 -3.775 0.014", "Ga -2.171 3.792 0.014", "Ga 2.175 1.255 -3.578", "Ga 2.173 3.793 0.014", "Ga 4.371 -0.013 0.015", "Ga 0.002 -2.508 -3.580", "Ga -2.170 1.255 -3.581", "Ga -2.194 -1.265 3.564", "Ga 2.200 -1.265 3.563", "Ga 0.002 2.540 3.563"]}, "run_times": ["r²SCAN relaxation of the perfect crystal, in the DFT code (2 atoms): 9 s on 8 vCPUs (AMD EPYC).", "r²SCAN relaxation of a fault, with single points of it and of the perfect crystal, in the DFT code, 2 runs (16 to 28 atoms): 70 to 165 s each on 16 vCPUs (AMD EPYC).", "a search of a guest's sites and forms on the learned potential PET-MAD (192 atoms): 120 s on 16 vCPUs (AMD EPYC).", "r²SCAN runs of the wide cell without a guest, in the DFT code, 2 runs (192 atoms): 39 to 234 s each on 16 vCPUs (AMD EPYC).", "r²SCAN relaxation and single point of a guest at one site, in the DFT code, 5 runs (192 atoms): 599 to 1,083 s each on 16 vCPUs (AMD EPYC).", "HSE06 single points on r²SCAN's structures, in the DFT code (192 atoms): 186 s on one H100.", "PBEsol search for the perfect crystal's volume, in the DFT code (2 atoms): 5 s on 8 vCPUs (AMD EPYC).", "PBEsol single points on r²SCAN's structures, in the DFT code, 3 runs (192 atoms): 366 to 552 s each on 16 vCPUs (AMD EPYC, AMD EPYC 9755, Intel Xeon)."]}